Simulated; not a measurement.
{"series": "Adsorption of ammonia and the methylamines on Si(100)-(2×1), with one H on each dimer atom", "what_changes": "the number of methyl groups", "about": "These values are gathered from the members' own records, and the series may have further members that aren't given here. A pair of members is compared in the methods that have both. The methods disagree on it if two put it in opposite orders, each by more than any stated margin, and it's otherwise too close to tell if one is within that margin. Signs are counted likewise. A percentage is null where the mean size is within the margin. Agreement between methods doesn't show that they're right.", "quantities": [{"quantity": "adsorption energy, in eV", "methods_and_checks": ["Plane-wave PAW DFT, with one adsorbate in a periodic slab's cell. A learned potential proposed the poses, r²SCAN+rVV10 relaxed the best, and the other functionals took its lowest structure, which they relaxed again on metals and left as it was elsewhere, so another form may be lower in them. Each value is for the lowest structure found in which the adsorbate stays whole, counted from the clean slab and the free adsorbate, and is negative for binding. A member that reacted in every start, or in effect in its lowest structure, is missing. Reactions weren't searched for and no barrier was calculated, so a member with no remark on a lower product may be only metastable too. Members can also differ in their cell, as each one's coverage shows, and unlike surfaces in their slab's thickness and in how fully they're ended."], "members": [{"member": "NH3", "note": "0.8 per nm²; no bond to the surface; its class is unchecked against measurements", "r²SCAN+rVV10": -0.26, "rev-vdW-DF2": -0.24, "RPBE-D3": -0.22, "HSE06-D3": -0.27, "ωB97M-V": -0.31}, {"member": "MeNH2", "note": "0.8 per nm²; no bond to the surface; its class is unchecked against measurements", "r²SCAN+rVV10": -0.29, "rev-vdW-DF2": -0.27, "RPBE-D3": -0.26, "HSE06-D3": -0.29, "ωB97M-V": -0.34}, {"member": "HNMe2", "note": "0.8 per nm²; no bond to the surface; its class is unchecked against measurements", "r²SCAN+rVV10": -0.31, "rev-vdW-DF2": -0.3, "RPBE-D3": -0.29, "HSE06-D3": -0.34, "ωB97M-V": -0.37}, {"member": "NMe3", "note": "0.8 per nm²; no bond to the surface; its class is unchecked against measurements", "r²SCAN+rVV10": -0.27, "rev-vdW-DF2": -0.28, "RPBE-D3": -0.27, "HSE06-D3": -0.32, "ωB97M-V": -0.34}], "agreement": {"margin": 0.05, "all methods": {"on_each_member's_sign": {"agree": 4, "disagree": 0}, "on_each_pair's_order": {"agree": 0, "disagree": 0, "too_close_to_tell": 6}}, "rev-vdW-DF2 against r²SCAN+rVV10": {"on_each_member's_sign": {"agree": 4, "disagree": 0}, "on_each_pair's_order": {"agree": 0, "disagree": 0, "too_close_to_tell": 6}, "mean_difference": 0.01, "mean_absolute_difference_as_percent_of_the_mean_size": 5.3, "mean_absolute_difference_in_changes_between_members_as_percent_of_their_mean_size": null}, "RPBE-D3 against r²SCAN+rVV10": {"on_each_member's_sign": {"agree": 4, "disagree": 0}, "on_each_pair's_order": {"agree": 0, "disagree": 0, "too_close_to_tell": 6}, "mean_difference": 0.0225, "mean_absolute_difference_as_percent_of_the_mean_size": 8.0, "mean_absolute_difference_in_changes_between_members_as_percent_of_their_mean_size": null}, "HSE06-D3 against r²SCAN+rVV10": {"on_each_member's_sign": {"agree": 4, "disagree": 0}, "on_each_pair's_order": {"agree": 0, "disagree": 0, "too_close_to_tell": 6}, "mean_difference": -0.0225, "mean_absolute_difference_as_percent_of_the_mean_size": 8.0, "mean_absolute_difference_in_changes_between_members_as_percent_of_their_mean_size": null}, "ωB97M-V against r²SCAN+rVV10": {"on_each_member's_sign": {"agree": 4, "disagree": 0}, "on_each_pair's_order": {"agree": 0, "disagree": 0, "too_close_to_tell": 6}, "mean_difference": -0.0575, "mean_absolute_difference_as_percent_of_the_mean_size": 20.4, "mean_absolute_difference_in_changes_between_members_as_percent_of_their_mean_size": null}}}]}